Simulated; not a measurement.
{"material": "Im-3m Nb(100) on P2₁/c La₂SiO₅(100)", "family": "metals on semiconductors and insulators", "design": {"substrate": "La2SiO5", "film": "Nb", "fit": 1}, "method": "One abrupt interface between two stoichiometric slabs in vacuum, at 0 K, with the film strained to the substrate. Indices are on the axes of each space group's standard setting. Each crystal was relaxed beforehand in r²SCAN+rVV10 in VASP. The learned potential PET-MAD ranked its faces and endings, and with D3 chose the arrangement, and but for magnetic metals and some other magnets set the film's thinning and inner displacements and each slab's far face, which DFT holds as they are. r²SCAN+rVV10 in our DFT code (PAW, 480 eV, dipole correction) relaxed up to 6 Å on each side of the interface, and the same atoms of each slab alone, for up to three pairs of endings. The values are those of the pair with the highest work of separation less the cost of its two cuts, which is the potential's less what the bare slabs gain in DFT. Band edges are those of the unstrained bulk crystals in HSE06, plus any spin–orbit shift from r²SCAN in VASP, lined up by the atoms' potentials in each slab's middle, and followed to the interface along any field there.", "check_against_measurements": {"summary": "The barriers were compared with published measurements on 249 pairs, whatever face was measured and with a pair's two barriers related by its measured gap, and were 0.45 eV off for electrons and 0.53 for holes (root mean square), with the largest misses on wide gaps. Their differences between two substrates under one metal beat predicting none, though for electrons only narrowly without the gaps of over 5 eV, but those between two metals on one substrate didn't: they were 0.44 eV off against 0.38, though 70% of those measured at 0.2 eV or more had the right sign. The works were compared with those of 62 pairs, mostly from liquid drops on ceramics or glass and then raised by 28% (the median by which the solid metals' calculated surface energies exceed their liquids' measured surface tensions), and were 0.76 J/m² too high on average, most of all on nitrides, SiC and diamond, and their differences were worse than predicting none (1.04 against 0.54 J/m²). The dipole is unchecked. Where two metals' barriers were calculated to differ by 0.65 eV or more, the measured difference was typically a third of that, so a ranking of metals is the calculation's, and may not hold in real contacts. The 25 electron barriers that were calculated at 0.6 eV or less, with 1.5 eV or more for holes, were 0.5 eV too low on average. About a fifth of the library was added after this comparison: most of its magnets, ordered alloys and semimetals, every crystal of over 24 atoms, and those with Pr, Nd or a noble gas. Eleven electron barriers with those metals, seven of them Cr's, were then 0.77 eV off, or 0.43 without Cr on BN, which was 2.2 eV too low. Three more were stopped unfinished.", "properties": {"electron barrier": {"bar": "missed, with an error in a change of substrate of 0.63 eV, against a bar of 0.40 and 1.31 for predicting no change", "least_change_taken_as_resolved": "0.65 eV"}, "hole barrier": {"bar": "missed, with an error in a change of substrate of 0.80 eV, against a bar of 0.40 and 1.71 for predicting no change", "least_change_taken_as_resolved": "0.8 eV"}}, "failed": {"a barrier's change between two metals on one substrate": "an error of 0.44 eV, against a bar of 0.40 and 0.38 for predicting no change", "work of separation": "an error in a change of 1.04 J/m², against a bar of 0.45 and 0.54 for predicting no change"}}, "known_limit": "Against measurements of liquid metals on crystals with a gap, this method's works of separation did worse than predicting no change. They are those of ideal, clean faces, and can be many times the measured ones, above all on diamond, SiC and nitrides.", "warnings": ["Only those faces of La₂SiO₅ that have small cells were tried, so it may have one of lower energy.", "Nothing tests how far the two crystals would react in time, or whether this interface could be grown. Other faces, endings or oxygen contents can give very different values."], "substrate": {"formula": "La2SiO5", "space_group": "P2_1/c", "lattice_lengths_A": [9.279, 7.502, 7.012], "face": "(100)", "cells_in_the_ending": 1, "outer_planes_before_relaxing": "La₂O₂, O₂ at 0.4 Å, Si₂O₂ at 1.0 Å, O₄ at 2.6 Å", "on_the_relaxed_bare_face": "each element's outermost atom lies at a depth of 0.0 Å for O, 0.1 Å for La and 0.6 Å for Si", "hse06_gap_eV": 6.24, "r2scan_rvv10_gap_without_spin_orbit_coupling_eV": 5.07, "spin_orbit_coupling_included": true, "bare_ionisation_energy_eV": 6.04, "bare_electron_affinity_eV": -0.2}, "film": {"formula": "Nb", "space_group": "Im-3m", "lattice_lengths_A": [3.294, 3.294, 3.294], "face": "(100)", "cells_in_the_ending": 1, "outer_planes_before_relaxing": "Nb, Nb at 1.6 Å", "note": "The lattice lengths are the unstrained crystal's, and the bare levels the strained film's.", "bare_work_function_eV": 3.78}, "fit": "5 cells of Nb(100) on 1 of La₂SiO₅(100), with [012] along [001], in 52.6 Å² and 131 atoms; the film is strained by +1.8% and −4.8% in the plane and +2.1% along its normal", "values": {"electron_barrier_eV": 1.68, "hole_barrier_eV": 4.56, "work_of_separation_J_per_m2": 1.65, "shortest_distance_across_A": 2.1, "interface_dipole_eV": 2.3}, "standard_errors": {}, "definitions": {"electron_barrier_eV": "The substrate's conduction edge less the Fermi level.", "hole_barrier_eV": "The Fermi level less the substrate's valence edge.", "work_of_separation_J_per_m2": "The energy to part the interface into two relaxed slabs, with the film still strained.", "shortest_distance_across_A": "The shortest distance between an atom of the substrate and one of the film.", "interface_dipole_eV": "How far joining raises the film's levels against the substrate's, from where a common vacuum level puts them."}, "search": ["the learned potential PET-MAD, with D3's dispersion, relaxed 32 placings, and has a work of separation of 1.78 J/m² for this one", "La₂SiO₅ ends, before relaxing and in one cell of its face, in La₂O₂, O₂ at 0.4 Å, Si₂O₂ at 1.0 Å, O₄ at 2.6 Å"], "other_endings": [], "bonding": "shortest distance across 2.10 Å (Nb–O, the film's atom first); contacts within 1.17 times their covalent radii and 0.7 Å of both atoms' shortest: Nb–O 7.6 per nm² at 2.10–2.39 Å, Nb–La 1.9 per nm² at 3.41 Å", "structure": {"cell_A": [[7.012, 0.0, 0.0], [0.0, 7.502, 0.0], [0.0, 0.0, 50.4]], "symbols": "O O La La O O Si Si O O O O O O La La La La O O O O O O Si Si O O La La O O O O La La O O Si Si O O O O O O La La La La O O O O O O Si Si O O La La O O O O La La O O Si Si O O O O O O La La La La O O O O O O Si Si O O La La O O Nb Nb Nb Nb Nb Nb Nb Nb Nb Nb Nb Nb Nb Nb Nb Nb Nb Nb Nb Nb Nb Nb Nb Nb Nb Nb Nb Nb Nb Nb Nb Nb Nb Nb Nb", "substrate_atoms": 96, "positions_from_the_learned_potential_A": [[3.19, 2.06, 7.06], [6.69, 1.68, 7.07], [3.08, 4.42, 7.04], [6.58, 6.83, 7.04], [5.38, 4.18, 7.02], [1.88, 7.06, 7.02], [3.0, 0.57, 7.65], [6.5, 3.17, 7.65], [0.81, 4.18, 7.69], [4.32, 7.07, 7.69], [2.75, 0.82, 9.29], [6.26, 2.93, 9.3], [3.13, 4.63, 9.29], [6.64, 6.61, 9.29], [0.79, 4.69, 10.17], [4.3, 6.56, 10.17], [4.02, 2.74, 10.42], [0.52, 1.01, 10.42], [1.76, 2.82, 11.3], [5.26, 0.93, 11.3], [2.02, 6.49, 11.37], [5.53, 4.76, 11.37], [4.12, 3.22, 12.88], [0.61, 0.53, 12.88], [1.83, 6.92, 12.93], [5.33, 4.34, 12.93], [6.6, 3.47, 13.51], [3.09, 0.28, 13.51], [1.92, 2.6, 13.73], [5.43, 1.15, 13.73], [1.59, 5.65, 13.89], [5.09, 5.61, 13.89], [0.29, 1.86, 15.52], [3.79, 1.89, 15.52], [6.96, 4.91, 15.68], [3.46, 6.35, 15.68], [2.29, 4.03, 15.9], [5.79, 7.22, 15.9], [0.05, 0.58, 16.47], [3.55, 3.17, 16.47], [4.77, 4.28, 16.53], [1.26, 6.97, 16.53], [6.86, 0.99, 18.05], [3.36, 2.76, 18.05], [0.12, 4.7, 18.11], [3.62, 6.55, 18.11], [4.86, 4.69, 19.0], [1.36, 6.57, 19.0], [1.06, 2.82, 19.2], [4.57, 0.94, 19.2], [5.81, 2.8, 20.1], [2.3, 0.95, 20.1], [6.07, 6.51, 20.15], [2.57, 4.74, 20.15], [1.16, 3.22, 21.68], [4.66, 0.53, 21.68], [5.88, 6.92, 21.73], [2.37, 4.34, 21.73], [3.64, 3.47, 22.31], [0.13, 0.28, 22.31], [5.97, 2.6, 22.52], [2.47, 1.15, 22.52], [5.64, 5.65, 22.68], [2.13, 5.61, 22.68], [4.34, 1.86, 24.31], [0.83, 1.89, 24.31], [4.0, 4.91, 24.47], [0.5, 6.35, 24.47], [6.34, 4.03, 24.69], [2.83, 7.22, 24.69], [4.1, 0.58, 25.27], [0.59, 3.17, 25.27], [1.8, 4.28, 25.32], [5.31, 6.97, 25.32], [3.9, 0.98, 26.85], [0.4, 2.77, 26.85], [4.15, 4.72, 26.94], [0.66, 6.54, 26.92], [1.89, 4.72, 27.78], [5.41, 6.53, 27.78], [5.12, 2.83, 27.95], [1.63, 0.91, 28.0], [2.76, 2.79, 28.85], [6.34, 0.95, 28.79], [3.17, 6.61, 29.11], [6.7, 4.7, 29.06], [5.1, 3.26, 30.4], [1.6, 0.43, 30.69], [2.92, 6.93, 30.71], [6.33, 4.33, 30.62], [0.44, 3.36, 31.35], [4.04, 0.49, 31.32], [2.85, 2.84, 31.21], [6.35, 0.98, 31.12], [2.76, 5.5, 31.47], [6.04, 5.73, 31.38], [5.67, 6.07, 43.38], [0.76, 5.32, 41.86], [1.46, 0.07, 40.18], [0.76, 5.33, 38.49], [1.41, 0.11, 36.86], [0.75, 5.35, 35.14], [1.43, 0.21, 33.65], [0.06, 3.07, 43.38], [2.16, 2.32, 41.86], [2.87, 4.57, 40.18], [2.17, 2.33, 38.49], [2.88, 4.57, 36.8], [2.21, 2.37, 35.08], [2.87, 4.98, 33.54], [2.86, 4.57, 43.38], [4.97, 3.82, 41.86], [5.67, 6.08, 40.18], [4.97, 3.83, 38.49], [5.69, 6.03, 36.83], [4.96, 3.78, 35.0], [5.73, 5.96, 33.43], [4.27, 1.57, 43.38], [6.37, 0.82, 41.86], [0.06, 3.07, 40.18], [6.37, 0.82, 38.49], [0.06, 3.09, 36.8], [6.38, 0.82, 35.11], [0.18, 3.13, 33.58], [1.46, 0.07, 43.38], [3.57, 6.82, 41.86], [4.27, 1.57, 40.18], [3.57, 6.83, 38.49], [4.27, 1.58, 36.8], [3.55, 6.83, 35.25], [4.27, 1.18, 33.58]], "relaxed_positions_A": [[3.19, 2.06, 7.06], [6.69, 1.68, 7.07], [3.08, 4.42, 7.04], [6.58, 6.83, 7.04], [5.38, 4.18, 7.02], [1.88, 7.06, 7.02], [3.0, 0.57, 7.65], [6.5, 3.17, 7.65], [0.81, 4.18, 7.69], [4.32, 7.07, 7.69], [2.75, 0.82, 9.29], [6.26, 2.93, 9.3], [3.13, 4.63, 9.29], [6.64, 6.61, 9.29], [0.79, 4.69, 10.17], [4.3, 6.56, 10.17], [4.02, 2.74, 10.42], [0.52, 1.01, 10.42], [1.76, 2.82, 11.3], [5.26, 0.93, 11.3], [2.02, 6.49, 11.37], [5.53, 4.76, 11.37], [4.12, 3.22, 12.88], [0.61, 0.53, 12.88], [1.83, 6.92, 12.93], [5.33, 4.34, 12.93], [6.6, 3.47, 13.51], [3.09, 0.28, 13.51], [1.92, 2.6, 13.73], [5.43, 1.15, 13.73], [1.59, 5.65, 13.89], [5.09, 5.61, 13.89], [0.29, 1.86, 15.52], [3.79, 1.89, 15.52], [6.96, 4.91, 15.68], [3.46, 6.35, 15.68], [2.29, 4.03, 15.9], [5.79, 7.22, 15.9], [0.05, 0.58, 16.47], [3.55, 3.17, 16.47], [4.77, 4.28, 16.53], [1.26, 6.97, 16.53], [6.86, 0.99, 18.05], [3.36, 2.76, 18.05], [0.12, 4.7, 18.11], [3.62, 6.55, 18.11], [4.86, 4.69, 19.0], [1.36, 6.57, 19.0], [1.06, 2.82, 19.2], [4.57, 0.94, 19.2], [5.81, 2.8, 20.1], [2.3, 0.95, 20.1], [6.07, 6.51, 20.15], [2.57, 4.74, 20.15], [1.16, 3.22, 21.68], [4.66, 0.53, 21.68], [5.88, 6.92, 21.73], [2.37, 4.34, 21.73], [3.64, 3.47, 22.31], [0.13, 0.28, 22.31], [5.97, 2.6, 22.52], [2.47, 1.15, 22.52], [5.64, 5.65, 22.68], [2.13, 5.61, 22.68], [4.34, 1.86, 24.31], [0.83, 1.89, 24.31], [4.0, 4.91, 24.47], [0.5, 6.35, 24.47], [6.34, 4.03, 24.69], [2.83, 7.22, 24.69], [4.1, 0.58, 25.27], [0.59, 3.17, 25.27], [1.8, 4.28, 25.32], [5.31, 6.97, 25.32], [3.89, 0.98, 26.85], [0.39, 2.77, 26.85], [4.16, 4.7, 26.91], [0.66, 6.55, 26.9], [1.9, 4.72, 27.8], [5.41, 6.54, 27.79], [5.11, 2.82, 27.99], [1.62, 0.92, 28.03], [2.76, 2.82, 28.85], [6.33, 0.94, 28.81], [3.2, 6.58, 29.06], [6.71, 4.73, 29.05], [5.09, 3.27, 30.38], [1.6, 0.42, 30.55], [2.92, 6.94, 30.66], [6.32, 4.35, 30.61], [0.42, 3.4, 31.36], [4.03, 0.5, 31.26], [2.85, 2.86, 31.24], [6.37, 0.96, 31.19], [2.73, 5.53, 31.45], [5.99, 5.73, 31.39], [5.62, 6.16, 43.42], [0.71, 5.41, 41.9], [1.41, 0.16, 40.22], [0.71, 5.42, 38.53], [1.44, 0.16, 36.88], [0.74, 5.4, 35.22], [1.43, 0.3, 33.81], [0.01, 3.16, 43.42], [2.11, 2.41, 41.9], [2.82, 4.66, 40.22], [2.11, 2.42, 38.53], [2.86, 4.61, 36.83], [2.22, 2.43, 35.12], [2.8, 5.01, 33.53], [2.81, 4.66, 43.42], [4.92, 3.91, 41.9], [5.62, 6.17, 40.22], [4.92, 3.92, 38.53], [5.68, 6.12, 36.87], [4.94, 3.8, 35.07], [5.68, 5.94, 33.46], [4.22, 1.66, 43.42], [6.32, 0.91, 41.9], [0.01, 3.16, 40.22], [6.32, 0.91, 38.53], [0.04, 3.13, 36.84], [6.35, 0.89, 35.2], [0.18, 3.24, 33.61], [1.41, 0.16, 43.42], [3.52, 6.91, 41.9], [4.22, 1.66, 40.22], [3.52, 6.92, 38.53], [4.27, 1.65, 36.84], [3.59, 6.84, 35.27], [4.25, 1.16, 33.56]], "largest_force_eV_per_A": 0.082}, "run_times": ["structure search with the learned potential PET-MAD and D3 (131 atoms): 214 s on 16 vCPUs (Intel Xeon).", "r²SCAN+rVV10 potentials and edges of a bulk crystal in our DFT code (32 atoms): 19 s on 16 vCPUs (Intel Xeon).", "HSE06 band edges of a bulk crystal in our DFT code (32 atoms): 12 s on 60 vCPUs (AMD EPYC).", "r²SCAN+rVV10 relaxation of a slab in our DFT code, 3 runs (35 to 131 atoms): 61 to 569 s each on 16 vCPUs (Intel Xeon).", "r²SCAN+rVV10 single point of a slab in our DFT code, 3 runs (35 to 131 atoms): 45 to 286 s each on 16 vCPUs (AMD EPYC, Intel Xeon)."]}